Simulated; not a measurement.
{"formula": "IrPtAl2", "space_group": "P4/mmm", "property": "magnetic ground state among collinear orders", "method": {"name": "r²SCAN", "program": "dft", "known_error": "On metals with no moment on V to Ni or in an f shell in our tests, it told rightly whether a magnet has a net moment or is an antiferromagnet in 4 of 7, gave moments to 7 of 18 that have no magnetic order, and made weak magnets' moments several times too large. Its competing phases and elements may have used any of our builds. Put on one zero, their energies agreed within 0.13 meV per atom in nine of ten, but about one magnetic run in fifty ended in another state."}, "notes": ["The moments are spins alone, and a site's is that within a sphere whose radius is about 0.4 of its atom's shortest bond.", "The values with spin–orbit coupling rest on a further run, with no atom moved and the spins started along c. All the others leave it out."], "caution": "Some of these results are doubtful; see the notes after them.", "structure": {"cell": {"a": 3.107, "c": 5.771}, "sites": [["Pt", "1a", 0, 0, 0], ["Ir", "1b", 0, 0, 0.5], ["Al", "2h", 0.5, 0.5, 0.2531]], "relaxed_in": "r²SCAN", "starting_structure": "a guess, made by putting other elements into a structure that a learned potential had relaxed, and scaling its cell"}, "values": {"magnetic_order": "antiferromagnetic", "kind_of_order_is_decided_in_this_method": false, "net_moment_μB_per_formula_unit": 0.0, "site_moments_μB": {"Ir": [0.21, -0.21]}, "with_spin_orbit": {"sizes_of_spin_moments_μB": {"Ir": 0.22}}, "without_it_on_the_same_k_points": {"sizes_of_spin_moments_μB": {"Ir": 0.24}}, "list_of_orders": [{"order": "the ground state's order (spins opposed in all of the Ir–Ir pairs at 5.77 Å)", "energy_meV_per_magnetic_atom": -4.3}, {"order": "parallel spins", "energy_meV_per_magnetic_atom": 0}, {"order": "no moments", "energy_meV_per_magnetic_atom": 3.8}]}, "ground_state": {"method": "r²SCAN", "program": "dft", "energy_above_hull_meV_per_atom": 89}, "notes_on_the_results": {"notes": ["By their coarse meshes of k-points, the list's energies can be several meV off.", "The magnetic order is undecided, since the lowest states are too close to rank with confidence. The values are for one of them. Spins are parallel out to 4.39 Å, and opposed in all of the Ir–Ir pairs at 5.77 Å and in none at 6.21 Å. The spins form alternating (001) layers, 5.8 Å apart. DFT often gives a metal weak moments that the real one lacks, so this one's may not be real.", "This is the lowest state found from seven collinear starts. The list's distances and energies, per Ir, are from rougher runs with fewer k-points, on the structure relaxed from parallel spins. With the two compared states relaxed and with the full k-points, this state lies 1.9 meV per Ir below parallel spins."]}}